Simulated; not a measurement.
{"property": "binding of a point defect to a dislocation", "host": "W", "host_structure": "bcc", "dislocation": "1/2⟨111⟩ screw dislocation", "burgers_vector": "1/2⟨111⟩, 2.73 Å long", "line": "⟨111⟩", "defect": "Pt in place of W", "series": ["Substitutes for W, and its vacancy, at the 1/2⟨111⟩ screw dislocation in W, by defect", "Pt in place of W at the dislocations of W, by dislocation", "Substitutional Pt at the 1/2⟨111⟩ screw dislocation in bcc elements, by host"], "definition": "The defect's energy in the perfect crystal less that at its best place found at the core, each over the same cell without it, so that a positive value means attraction. The defect is defined by the atoms added and removed, and may take any shape.", "cell": "A periodic cell of 693 atoms, 8.2 Å long along the line, has two straight dislocations of opposite sign. Each lies 24 Å from the nearest other, and the cell was strained to cancel its mean normal stresses across the line, which leaves shear stresses of up to 0.2 GPa. One dislocation takes the defect.", "method": "Plane-wave PAW DFT in our DFT code, at 0 K, with no vibrations or spin–orbit coupling. Every run has a cutoff of 330 eV (the middle of its fade, and below the program's default for many elements), with our DFT code's larger frozen core for W, and Gaussian smearing of 0.25 eV. PBEsol relaxed the structures, at its own lattice. The values in r²SCAN and RPBE are single points on those, scaled to each one's own volume. Each supercell's energy follows our DFT code's search for lower electronic states, magnetic ones included. The reference is a perfect supercell of 216 atoms with the same length along the line. Forces are under 0.02 eV/Å, with the atoms over 11 Å across the line from the defect held, on a 1×1×2 k-mesh that is shifted by a quarter step. Half-shifted meshes of 2×2×8 and 3×3×8 in the two cells, run from the same moments with no new search, change PBEsol's binding by -0.10 eV, which is added to each method's value. They also decide between places within 0.08 eV.", "search": "At the core the learned potential PET-MAD made 22 relaxations, from unlike sites and from random leaps. DFT relaxed 4 structures: the lowest of those and some sites picked for their strain or bonding. The perfect crystal was searched likewise, with 1 in DFT.", "known_errors": "This kind of calculation narrowly missed its check against measurements. r²SCAN gave 9 of 13 bindings within a factor of 1.5 (median error 18%), while H in Al, N in Fe, O in Ta and Ag in Al were 36 to 70% too weak. Differences between like cases had 13 of 16 signs right, but a median error of 53%, where 50% was allowed. That covers only the hosts Al, Fe, Ni, Cu, Ag, Ta and W. In a test with embedded-atom potentials, this cell bound a vacancy 0% more strongly in W and 6% more strongly in Fe than a cell over twice as wide. In 5 DFT repeats, a line at least half as long again changed the binding by 0.015 eV (3%) on average. In 11 random cases, a search twice as wide and from another seed changed none by over 0.03 eV (3%). On nine bindings in Al, Cu, Mo and W, eight of them in smaller cells, r²SCAN in VASP differed by 0.012 eV (2%) on average, and by at most 0.035 eV (9%). On 27 in Al, Nb and Ta it differed by 0.029 eV (4%) on average, and most for Fe, whose moments differed too: by 0.12 eV (14%) in Ta, and by 0.23 eV in Nb, where our DFT code found no binding. In 58 tests of r²SCAN, PBEsol and RPBE on small cells, these settings gave forces within 0.5% of those at 600 eV with the default cores.", "binding_energy_eV": {"PBEsol": 1.39, "r²SCAN": 1.37, "RPBE": 1.3}, "agreement": "All find attraction. They span 0.09 eV, or 7% of their mean size.", "by_place": {"about": "PBEsol's binding at each unlike place that it relaxed, on the relaxations' mesh, plus the finer meshes' change of the best place's binding. So the other rows can be 0.1 eV off.", "columns": ["x from the core's middle (Å)", "y", "the clean site's volume (% over the crystal's)", "nearest atoms", "binding (eV)"], "rows": [[-0.1, 1.6, 3.4, "11 W at 2.68–3.20 Å", 1.39], [2.7, 1.5, 1.4, "12 W at 2.65–3.10 Å", 0.96], [-14.2, -9.7, 0.1, "14 W at 2.75–3.16 Å", -0.01], [-12.9, -12.0, 0.1, "14 W at 2.75–3.15 Å", -0.01, "between the dislocations"]]}, "structures_in_PBEsol": {"about": "Of the main states. Atoms are given in Å from the guest, with z along the line, and at the core y normal to {110}. The crystal's nearest neighbours are 2.73 Å apart. A Löwdin charge depends on its basis, and suits only a comparison of the two places.", "clean_core": {"atoms_unlike_the_crystal's_by_common_neighbour_analysis_in_2.73_ang_of_line": {"other": 3}}, "at_the_core": {"ang_from_the_core's_middle": 1.6, "clean_site's_Voronoi_volume_percent_over_the_crystal's": 3.4, "nearest_atoms": "11 W at 2.68–3.20 Å", "ang_off_its_site": 0.21, "host_atoms_that_moved_over_0.3_bonds": 0, "Lowdin_charge_e": 0.39, "moment_added_to_the_cell_muB": 0.0, "atoms": ["Pt 0.00 0.00 0.00", "W -2.62 -0.13 -0.53", "W -1.34 2.10 1.02", "W 2.69 -0.15 0.12", "W 0.05 -0.17 -2.73", "W -0.02 -0.12 2.76", "W 1.35 -2.35 0.67", "W 1.38 2.06 -1.30", "W -1.24 -2.34 -1.03", "W 1.32 2.06 1.47", "W -1.26 2.08 -1.72", "W -1.27 -2.39 1.71", "W -2.63 -0.14 2.21", "W 1.40 -2.45 -2.09", "W 2.73 -0.17 -2.60", "W 2.69 -0.15 2.88"]}, "in_the_perfect_crystal": {"nearest_atoms": "14 W at 2.76–3.13 Å", "ang_off_its_site": 0.01, "host_atoms_that_moved_over_0.3_bonds": 0, "Lowdin_charge_e": 0.41, "moment_added_to_the_cell_muB": 0.0, "atoms": ["Pt 0.00 0.00 0.00", "W 0.00 0.01 -2.76", "W 0.00 0.01 2.76", "W -1.31 -2.26 0.92", "W 1.31 -2.26 -0.92", "W -2.61 0.01 -0.92", "W 2.61 0.01 0.92", "W 1.31 2.27 -0.92", "W -1.30 2.27 0.92", "W -1.27 -2.20 -1.80", "W 1.27 -2.19 1.80", "W 2.55 0.01 -1.80", "W -2.55 0.01 1.80", "W -1.27 2.21 -1.80", "W 1.27 2.21 1.80"]}}, "run_times": ["PBEsol relaxation of the host alone in the dipole's cell, with a search for lower electronic states, in our DFT code (693 atoms): 180 s on one H200.", "a search of a defect's sites and shapes, with the learned potential PET-MAD, 2 runs (216 to 693 atoms): 65 to 76 s each on 16 vCPUs (AMD EPYC).", "PBEsol relaxation of the defect in the dipole's cell, with a search for lower electronic states, in our DFT code, 4 runs (693 atoms): 168 to 192 s each on one H100.", "PBEsol single point of the host alone in the dipole's cell, on a finer mesh, in our DFT code (693 atoms): 131 s on one H100.", "PBEsol single point of the defect in the dipole's cell, on a finer mesh, in our DFT code (693 atoms): 208 s on one H100.", "r²SCAN single point of the defect in the dipole's cell, with a search for lower electronic states, in our DFT code (693 atoms): 263 s on one H100.", "r²SCAN single point of the host alone in the dipole's cell, with a search for lower electronic states, in our DFT code (693 atoms): 254 s on one H200.", "RPBE single point of the defect in the dipole's cell, with a search for lower electronic states, in our DFT code (693 atoms): 145 s on one H100.", "RPBE single point of the host alone in the dipole's cell, with a search for lower electronic states, in our DFT code (693 atoms): 140 s on one H200.", "PBEsol relaxation of the host alone in the perfect supercell, with a search for lower electronic states, in our DFT code (216 atoms): 1,036 s on 8 vCPUs (AMD EPYC).", "PBEsol relaxation of the defect in the perfect supercell, with a search for lower electronic states, in our DFT code (216 atoms): 1,140 s on 8 vCPUs (AMD EPYC).", "PBEsol single point of the host alone in the perfect supercell, on a finer mesh, in our DFT code (216 atoms): 25 s on one H200.", "PBEsol single point of the defect in the perfect supercell, on a finer mesh, in our DFT code (216 atoms): 25 s on one H100.", "r²SCAN single point of the defect in the perfect supercell, with a search for lower electronic states, in our DFT code (216 atoms): 29 s on one H100.", "r²SCAN single point of the host alone in the perfect supercell, with a search for lower electronic states, in our DFT code (216 atoms): 1,299 s on 8 vCPUs (AMD EPYC).", "RPBE single point of the defect in the perfect supercell, with a search for lower electronic states, in our DFT code (216 atoms): 19 s on one H100.", "RPBE single point of the host alone in the perfect supercell, with a search for lower electronic states, in our DFT code (216 atoms): 767 s on 8 vCPUs (AMD EPYC)."]}